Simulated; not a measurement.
{"property": "nucleation of a metal on a surface: a small cluster, flat against heaped", "metal": "Re", "atoms": 4, "substrate": "bare WC(0001), ending in W", "series": ["Re clusters on bare WC(0001), ending in W, by the number of atoms", "Clusters of 4 atoms on bare WC(0001), ending in W, by the metal", "Clusters of 4 Re atoms, by the substrate"], "slab": "The slab was cut from the bulk crystal, with 7 atomic layers, and W outermost on both sides. The lowest 3 are held at the bulk's places. Its cell has 84 atoms.", "method": "Plane-wave PAW DFT, with a dipole correction, a 3×3 k-mesh and 0.15 eV of Gaussian smearing, from which the energies are extrapolated to none. r²SCAN+rVV10 (cutoff 450 eV) chose the structures. RPBE (420 eV) and PBEsol (420 eV) relaxed those again wherever they give a value, with no wider search. All are on r²SCAN+rVV10's lattice. In the DFT code each final energy had a search for lower electronic states with collinear spins, which doesn't try every magnetic order. There is no spin–orbit, zero-point or thermal term, and no vibrations were calculated. The free atom is in each method's lowest state, which needn't be the real atom's.", "search": "The learned potentials PET-MAD-S v1.6.0 and PET-OMat-S v1.0.0 (with D3) and a third one relaxed 450 random, grown and altered starts, and any that split or came within 4.3 Å of its periodic image was dropped. r²SCAN+rVV10 at 450 eV on a 2×2 k-mesh shifted off Γ began to relax 17 of their low structures, and went on with 7, of which 2 had the full settings. A potential also chose some of the relaxations' steps, but every structure here ends on DFT's own forces (at most 0.06 eV/Å, or 0.08 in the other relaxed methods).", "definitions": "A cluster is heaped if an atom sits on top of others, or stands over 1.2 Å above one and clearly further from the slab, so an upright one counts. Any other is called flat, and can be tilted, puckered or even three-dimensional. Either may be a saddle. One under which a bond of the slab has parted counts apart, as reacted. Reactions, alloying and defects weren't searched for. But for their difference, the energies are of the lower of flat and heaped, and a positive binding is a gain.", "known_errors": "This method missed our own marks against measurements. In r²SCAN+rVV10, dimers' binding on metals had a median error of 47% (0.09 eV; always guessing the measured median gives 34%), too strong in 6 of 14, with the right sign in 10 of 11 changes over 0.1 eV. Lone atoms' binding, nearly all on metals, had a median error of 26% (0.53 eV; always guessing the measured median gives 15%), too strong in 21 of 26, with the right sign in 48 of 62 changes over 0.1 eV. Whether the flat cluster of six is the lower gave the observed wetting in 50 of 59 pairs, and wrongly said 'wets' in 9 and 'does not wet' in 0, while guessing that metals alone are wetted gets 50. No nitride, silica or passivated face was among these. A search of twice the effort from another seed, on 25 random pairs of this sort, ended over 0.1 eV lower for 8 of 129 structures and as much higher for 1 (by at most 1.2 eV, or 11% of that one's binding against free atoms). It found 6 forms that the first hadn't, and missed 3. With a denser mesh (and a metal one layer thicker) or a wider sheet, the binding per atom of 12 clusters of four against free atoms moved by at most 0.09 eV (2%). Heaped less flat moved by at most 0.11 eV (10% of its mean size), but for one case whose new search missed the lowest heap, by 2.0 eV.", "energies_eV": {"heaped less flat, for the whole cluster (positive if flat is lower)": {"r²SCAN+rVV10": 1.77, "RPBE": 1.51, "PBEsol": 1.71}, "binding per atom, against lone adatoms": {"r²SCAN+rVV10": 0.4, "RPBE": 0.28, "PBEsol": 0.41}, "binding of the last atom, against a lone adatom": {"r²SCAN+rVV10": 0.95, "RPBE": 0.85, "PBEsol": 1.0}, "energy per atom over the bulk metal": {"r²SCAN+rVV10": 1.29, "RPBE": 1.15, "PBEsol": 1.3}, "binding per atom, against free atoms": {"r²SCAN+rVV10": 6.67, "RPBE": 5.9, "PBEsol": 7.48}, "binding against two clusters, of 2 and 2 atoms": {"r²SCAN+rVV10": 1.69, "RPBE": 1.42, "PBEsol": 1.65}}, "agreement_on_the_sign": {"heaped less flat, for the whole cluster (positive if flat is lower)": "all 3 methods agree", "binding per atom, against lone adatoms": "all 3 methods agree"}, "structures_in_r²SCAN+rVV10": {"surface_cell_ang": [[10.07, 0.0], [-5.04, 8.72]], "flat": {"shape": "planar", "raised_atoms": 0, "distances_between_neighbours_ang": [2.38, 2.41, 2.43, 2.58], "each_atom's_nearest_in_the_slab_ang": ["W 2.52, W 2.62", "W 2.50, W 2.58", "W 2.52, W 2.65, W 2.76", "W 2.46, W 2.76"], "heights_over_the_clean_slab's_highest_atom_but_H_ang": [2.07, 2.05, 2.04, 2.1], "largest_move_of_a_slab_atom_but_H_ang": 0.09, "bader_charge_e": -1.4, "atoms'_Hirshfeld_moments_muB": [0.0, 0.0, 0.0, 0.0], "moment_of_the_cell_muB": 0.0, "work_function_eV": 3.99, "binding_within_the_cluster_lifted_off_and_frozen_eV": 10.56, "binding_of_that_frozen_cluster_to_the_slab_eV": 16.1, "distance_to_its_periodic_image_ang": 6.6, "atoms_from_its_middle_ang": ["Re 1.23 -1.14 0.01", "Re -1.17 -1.37 -0.01", "Re -1.22 1.21 -0.03", "Re 1.16 1.29 0.03"], "nearest_slab_atoms_ang": ["W 2.48 1.06 -2.04", "W -0.17 -0.33 -2.06", "W 2.45 -1.87 -2.07", "W -2.69 1.07 -2.06", "W -2.66 -1.85 -2.06", "W -0.16 2.59 -2.02", "W -0.14 -3.25 -2.00"]}, "heaped": {"shape": "three-dimensional", "raised_atoms": 1, "distances_between_neighbours_ang": [2.4, 2.4, 2.4, 2.83, 2.83, 2.83], "each_atom's_nearest_in_the_slab_ang": ["W 2.54, W 2.54, W 2.66", "W 2.53, W 2.54, W 2.66", "W 2.54, W 2.54, W 2.66", "W 4.05"], "heights_over_the_clean_slab's_highest_atom_but_H_ang": [1.97, 1.97, 1.98, 3.73], "largest_move_of_a_slab_atom_but_H_ang": 0.09, "bader_charge_e": -0.91, "atoms'_Hirshfeld_moments_muB": [0.5, 0.5, 0.5, 0.0], "moment_of_the_cell_muB": 1.7, "work_function_eV": 3.91, "binding_within_the_cluster_lifted_off_and_frozen_eV": 9.66, "binding_of_that_frozen_cluster_to_the_slab_eV": 15.23, "distance_to_its_periodic_image_ang": 7.7, "atoms_from_its_middle_ang": ["Re 0.82 -1.42 -0.44", "Re -1.64 0.00 -0.44", "Re 0.82 1.41 -0.44", "Re 0.00 0.00 1.32"], "nearest_slab_atoms_ang": ["W -0.87 1.49 -2.34", "W 1.73 0.00 -2.34", "W -0.86 -1.50 -2.34", "W -3.42 0.00 -2.41", "W 1.71 -2.96 -2.41", "W 1.71 2.96 -2.41", "C -1.70 0.00 -3.77", "C 0.85 -1.47 -3.77", "C 0.85 1.47 -3.77"]}}, "lone_adatom": {"binding_against_the_free_atom_eV": {"r²SCAN+rVV10": 6.27, "RPBE": 5.61, "PBEsol": 7.07}, "in_r²SCAN+rVV10": {"each_atom's_nearest_in_the_slab_ang": ["W 2.47, W 2.47, W 2.47"], "heights_over_the_clean_slab's_highest_atom_but_H_ang": [1.85], "largest_move_of_a_slab_atom_but_H_ang": 0.05, "bader_charge_e": -0.56, "atoms'_Hirshfeld_moments_muB": [0.0], "moment_of_the_cell_muB": 0.0, "work_function_eV": 4.41}}, "free_atom's_unpaired_electrons": {"r²SCAN+rVV10": 5.0, "RPBE": 5.0, "PBEsol": 5.0}, "bulk_metal_cohesive_energy_eV": {"r²SCAN+rVV10": 7.96, "RPBE": 7.04, "PBEsol": 8.79}, "clean_slab_in_r²SCAN+rVV10": {"work_function_eV": 5.18}, "other_runs": "Those of the lone adatom, the clean slab and the other references are in this pair's record of two atoms, and each smaller cluster's in its own.", "run_times": ["relaxations with a learned potential, and not DFT, 5 runs (88 atoms): 1 to 22 s each on one shared H100.", "search for a cluster's structures on the learned potential PET-MAD-S v1.6.0 (88 atoms): 392 s on 8 vCPUs (Intel Xeon).", "search for a cluster's structures on the learned potential PET-OMat-S v1.0.0 (88 atoms): 315 s on 8 vCPUs (Intel Xeon).", "r²SCAN+rVV10 points of a first look at a cluster, in the DFT code, 9 runs (88 atoms): 12 to 16 s each on one H100.", "r²SCAN+rVV10 points of a first look at a cluster (first steps chosen on PET-MAD-S v1.6.0, corrected to them), in the DFT code, 3 runs (88 atoms): 21 to 25 s each on one H100.", "r²SCAN+rVV10 points of a first look at a cluster (first steps chosen on PET-OMat-S v1.0.0, corrected to them), in the DFT code, 5 runs (88 atoms): 19 to 23 s each on one H100.", "r²SCAN+rVV10 points that relax a cluster (first steps chosen on PET-OMat-S v1.0.0, corrected to them), in the DFT code, 2 runs (88 atoms): 49 to 72 s each on one H100.", "r²SCAN+rVV10 points that relax a cluster (first steps chosen on PET-MAD-S v1.6.0, corrected to them), in the DFT code (88 atoms): 28 s on one H100.", "r²SCAN+rVV10 points that relax a cluster, with the search for lower states (first steps chosen on PET-OMat-S v1.0.0, corrected to them), in the DFT code, 2 runs (88 atoms): 61 to 79 s each on one H100.", "RPBE points that relax a cluster, with the search for lower states (first steps chosen on PET-OMat-S v1.0.0, corrected to them), in the DFT code, 2 runs (88 atoms): 34 to 54 s each on one H100.", "PBEsol points that relax a cluster, with the search for lower states (first steps chosen on PET-OMat-S v1.0.0, corrected to them), in the DFT code, 2 runs (88 atoms): 38 to 44 s each on one H100.", "r²SCAN+rVV10 single points of a cluster lifted off its slab, with the search for lower states, in the DFT code, 2 runs (4 atoms): 19 to 26 s each on one H100."]}